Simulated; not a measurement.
{"material": "P-3m1 Bi₄GeTe₇(0001) on P4₂/mnm FeGa₃(111)", "family": "junctions of semiconductors and insulators", "design": {"substrate": "FeGa3", "film": "Bi4GeTe7", "fit": 1}, "method": "Our DFT code. r²SCAN+rVV10 with PAW at 480 eV and a dipole correction, on two stoichiometric slabs that meet at one interface, in vacuum. A metal's slab is about 12 Å thick, and another's about 18 to 22 Å, or less in the densest crystals. The learned potential PET-MAD, with D3, thins the strained film, relaxes each slab's far face, and searches the placings of a few stored endings. It moves a magnetic metal, and some other magnets, only as a whole, and those thin as a usual metal does. For up to three pairs of endings, DFT then relaxes up to 6 Å on each side of the interface, with the rest of the film rigid, and the same atoms of each slab alone. The values are those of the pair with the highest work of separation less the cost of its two cuts, which is the potential's less what the bare slabs gain in DFT. Band edges are the unstrained bulk crystals' in HSE06, plus spin–orbit shifts from r²SCAN in VASP where an element is as heavy as Cu (in a magnet, only with Se, Br, Te or I). They are lined up by the atoms' potentials in each slab's middle, and followed to the interface along any field there. Where a metal's carriers enter r²SCAN's own bands, they are read just behind the relaxed atoms. The crystals were relaxed once beforehand in VASP's r²SCAN+rVV10, and PET-MAD ranked their faces.", "check_against_measurements": {"summary": "The valence offsets were compared with published measurements on 103 pairs, whatever face was measured, and the conduction offsets on 40, many of them derived from measured gaps. They were 0.91 and 0.93 eV off (root mean square). Half of the valence offsets were within 0.38 eV, but 19 missed by over 1 eV, and the worst by 3.9 eV. Sorted afterwards, those with a face that is said to be made neutral by a partly filled plane, or with a warning of a field, did no better than predicting no change, and those with a gap of over 6 eV were about 1.2 eV off. The work and the dipole are unchecked. About a fifth of the library was added after this comparison: most of its magnets, ordered alloys and semimetals, every crystal of over 24 atoms, and those with Pr, Nd or a noble gas.", "properties": {"valence offset": {"bar": "missed, with a mean error in a change of 0.92 eV, against a bar of 0.35 and 1.76 for predicting no change", "least_change_taken_as_resolved": "0.95 eV"}, "conduction offset": {"bar": "missed, with a mean error in a change of 0.70 eV, against a bar of 0.35 and 1.42 for predicting no change", "least_change_taken_as_resolved": "0.95 eV"}}}, "no_result": "The band edges of bulk Bi₄GeTe₇ couldn't be calculated, so no DFT was run on the interface. The electrons did not reach self-consistency.", "run_times": ["r²SCAN+rVV10 potentials and edges of a bulk crystal in our DFT code, 2 runs (12 to 16 atoms): 7 s each on 16 vCPUs (AMD EPYC).", "HSE06 band edges of a bulk crystal in our DFT code (16 atoms): 9 s on 60 vCPUs (AMD EPYC).", "HSE06 band edges of a bulk crystal in our DFT code (12 atoms): 29 s on 16 vCPUs (AMD EPYC).", "structure search with the learned potential PET-MAD and D3 (160 atoms): 530 s on 16 vCPUs (AMD EPYC)."]}